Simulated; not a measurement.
{"material": "C2/c CaAl₄O₇(100) on P6₃/mmc SrAgP(10-12)", "family": "junctions of semiconductors and insulators", "design": {"substrate": "SrAgP", "film": "CaAl4O7", "fit": 1}, "method": "One abrupt interface between two stoichiometric slabs in vacuum, at 0 K, with the film strained to the substrate. Indices are on the axes of each space group's standard setting. Each crystal was relaxed beforehand in r²SCAN+rVV10 in VASP. The learned potential PET-MAD ranked its faces and endings, and with D3 chose the arrangement, and but for magnetic metals and some other magnets set the film's thinning and inner displacements and each slab's far face, which DFT holds as they are. r²SCAN+rVV10 in our DFT code (PAW, 480 eV, dipole correction) relaxed up to 6 Å on each side of the interface, and the same atoms of each slab alone, for up to three pairs of endings. The values are those of the pair with the highest work of separation less the cost of its two cuts, which is the potential's less what the bare slabs gain in DFT. Band edges are those of the unstrained bulk crystals in HSE06, plus any spin–orbit shift from r²SCAN in VASP, lined up by the atoms' potentials in each slab's middle, and followed to the interface along any field there.", "check_against_measurements": {"summary": "The valence offsets were compared with published measurements on 103 pairs, whatever face was measured, and the conduction offsets on 40, many of them derived from measured gaps. They were 0.91 and 0.93 eV off (root mean square). Half of the valence offsets were within 0.38 eV, but 19 missed by over 1 eV, and the worst by 3.9 eV. Sorted afterwards, those with a face that is said to be made neutral by a partly filled plane, or with a warning of a field, did no better than predicting no change, and those with a gap of over 6 eV were about 1.2 eV off. The work and the dipole are unchecked. About a fifth of the library was added after this comparison: most of its magnets, ordered alloys and semimetals, every crystal of over 24 atoms, and those with Pr, Nd or a noble gas.", "properties": {"valence offset": {"bar": "missed, with a mean error in a change of 0.92 eV, against a bar of 0.35 and 1.76 for predicting no change", "least_change_taken_as_resolved": "0.95 eV"}, "conduction offset": {"bar": "missed, with a mean error in a change of 0.70 eV, against a bar of 0.35 and 1.42 for predicting no change", "least_change_taken_as_resolved": "0.95 eV"}}}, "warnings": ["Nothing tests how far the two crystals would react in time, or whether this interface could be grown. Other faces, endings or oxygen contents can give very different values."], "caution": "Some of these results are doubtful; see the notes after them.", "substrate": {"formula": "SrAgP", "space_group": "P6_3/mmc", "lattice_lengths_A": [4.394, 4.394, 8.251], "face": "(10-12)", "cells_in_the_ending": 1, "outer_planes_before_relaxing": "AgP, Sr₂ at 0.5 Å, AgP at 0.9 Å, AgP at 2.8 Å", "on_the_relaxed_bare_face": "each element's outermost atom lies at a depth of 0.0 Å for Ag, 0.1 Å for P and 0.2 Å for Sr", "hse06_gap_eV": 0.94, "r2scan_rvv10_gap_without_spin_orbit_coupling_eV": 0.6, "spin_orbit_coupling_included": true, "bare_ionisation_energy_eV": 3.3, "bare_electron_affinity_eV": 2.36}, "film": {"formula": "CaAl4O7", "space_group": "C2/c", "lattice_lengths_A": [12.825, 8.862, 5.441], "face": "(100)", "cells_in_the_ending": 1, "outer_planes_before_relaxing": "CaO, Al₂O₄ at 1.4 Å, Al₂ at 2.0 Å, O₂ at 2.4 Å (the cut goes through a plane of Ca₂O₂, and leaves it partly filled, with CaO)", "on_the_relaxed_bare_face": "each element's outermost atom lies at a depth of 0.0 Å for O, 0.4 Å for Ca and 1.1 Å for Al", "note": "The lattice lengths are the unstrained crystal's, and the bare levels the strained film's.", "hse06_gap_eV": 5.88, "r2scan_rvv10_gap_without_spin_orbit_coupling_eV": 4.73, "spin_orbit_coupling_included": false, "bare_ionisation_energy_eV": 7.13, "bare_electron_affinity_eV": 1.25}, "fit": "2 cells of CaAl₄O₇(100) on 2 of SrAgP(10-12), with [010] along [1-210], in 98.6 Å² and 240 atoms; the film is strained by +3.1% and −0.8% in the plane and −0.8% along its normal", "values": {"valence_offset_eV": -4.53, "conduction_offset_eV": 0.4, "work_of_separation_J_per_m2": 0.92, "shortest_distance_across_A": 2.39, "interface_dipole_eV": -0.7, "alignment": "straddling (type I), with the lower conduction edge in SrAgP and the higher valence edge in SrAgP"}, "standard_errors": {}, "definitions": {"valence_offset_eV": "The film's valence edge less the substrate's.", "conduction_offset_eV": "The film's conduction edge less the substrate's.", "work_of_separation_J_per_m2": "The energy to part the interface into two relaxed slabs, with the film still strained.", "shortest_distance_across_A": "The shortest distance between an atom of the substrate and one of the film.", "interface_dipole_eV": "How far joining raises the film's levels against the substrate's, from where a common vacuum level puts them."}, "search": ["the learned potential PET-MAD, with D3's dispersion, relaxed 32 placings, and has a work of separation of 1.05 J/m² for this one", "SrAgP ends, before relaxing and in one cell of its face, in AgP, Sr₂ at 0.5 Å, AgP at 0.9 Å, AgP at 2.8 Å", "CaAl₄O₇ ends, before relaxing and in one cell of its face, in CaO, Al₂O₄ at 1.4 Å, Al₂ at 2.0 Å, O₂ at 2.4 Å (the cut goes through a plane of Ca₂O₂, and leaves it partly filled, with CaO)"], "other_endings": [], "bonding": "shortest distance across 2.39 Å (Al–P, the film's atom first); contacts within 1.17 times their covalent radii and 0.7 Å of both atoms' shortest: Al–P 2.0 per nm² at 2.39–2.65 Å, O–Sr 5.1 per nm² at 2.40–2.84 Å, O–Ag 1.0 per nm² at 2.45 Å, Ca–P 1.0 per nm² at 2.96 Å, Al–Sr 1.0 per nm² at 3.26 Å", "structure": {"cell_A": [[8.788, 0.0, 0.0], [0.0, 11.225, 0.0], [0.0, 0.0, 53.76]], "symbols": "Ag P Sr Sr Ag P Ag P Sr Sr Ag P Ag P Sr Sr Ag P Ag P Sr Sr Ag P Ag P Sr Sr Ag P Ag P Sr Sr Ag P Ag P Sr Sr Ag P Ag P Sr Sr Ag P Ag P Sr Sr Ag P Ag P Sr Sr Ag P Ag P Sr Sr Ag P Ag P Sr Sr Ag P Ag P Sr Sr Ag P Ag P Sr Sr Ag P Ag P Sr Sr Ag P Ag P Sr Sr Ag P Ca O O O O O Al Al Al Al O O O O Al Al Al Al O O O O Ca Ca O O O O O O Al Al Al Al O O O O Al Al Al Al O O O O Ca Ca O O O O O O Al Al Al Al O O O O Al Al Al Al O O O O Ca O Ca O O O O O Al Al Al Al O O O O Al Al Al Al O O O O Ca Ca O O O O O O Al Al Al Al O O O O Al Al Al Al O O O O Ca Ca O O O O O O Al Al Al Al O O O O Al Al Al Al O O O O Ca O", "substrate_atoms": 96, "positions_from_the_learned_potential_A": [[2.2, 1.33, 7.2], [4.4, 6.69, 7.22], [2.2, 4.59, 7.37], [4.39, 9.91, 7.62], [2.2, 7.66, 7.85], [0.0, 1.97, 7.85], [4.4, 3.76, 9.72], [2.2, 9.41, 9.8], [4.39, 6.97, 10.27], [2.2, 1.39, 10.34], [0.0, 10.21, 10.78], [2.2, 4.55, 10.75], [2.2, 6.31, 12.61], [4.39, 0.7, 12.61], [2.2, 9.55, 13.07], [4.39, 3.94, 13.07], [2.2, 1.56, 13.54], [0.0, 7.17, 13.54], [4.39, 8.89, 15.4], [2.2, 3.28, 15.4], [4.39, 0.91, 15.87], [2.2, 6.52, 15.87], [0.0, 4.14, 16.34], [2.2, 9.75, 16.34], [2.2, 0.25, 18.2], [4.39, 5.86, 18.2], [2.2, 3.49, 18.67], [4.39, 9.1, 18.67], [2.2, 6.72, 19.13], [0.0, 1.11, 19.13], [4.39, 2.83, 21.0], [2.2, 8.44, 21.0], [4.39, 6.07, 21.46], [2.2, 0.45, 21.46], [0.0, 9.3, 21.93], [2.2, 3.69, 21.93], [2.19, 5.41, 23.74], [4.36, 11.07, 23.73], [2.18, 8.62, 24.29], [4.41, 3.02, 24.23], [2.08, 0.64, 24.7], [0.01, 6.32, 24.78], [4.48, 7.97, 26.67], [2.16, 2.4, 26.48], [8.62, 0.01, 27.73], [2.28, 5.52, 26.86], [0.01, 3.08, 27.49], [2.41, 8.31, 27.97], [6.59, 1.33, 7.2], [0.0, 6.69, 7.22], [6.59, 4.59, 7.37], [8.79, 9.91, 7.62], [6.59, 7.66, 7.85], [4.4, 1.97, 7.85], [0.0, 3.76, 9.72], [6.59, 9.41, 9.8], [8.79, 6.97, 10.27], [6.59, 1.39, 10.34], [4.4, 10.21, 10.78], [6.59, 4.55, 10.75], [6.59, 6.31, 12.61], [8.79, 0.7, 12.61], [6.59, 9.55, 13.07], [8.79, 3.94, 13.07], [6.59, 1.56, 13.54], [4.39, 7.17, 13.54], [8.79, 8.89, 15.4], [6.59, 3.28, 15.4], [8.79, 0.91, 15.87], [6.59, 6.52, 15.87], [4.39, 4.14, 16.34], [6.59, 9.75, 16.34], [6.59, 0.25, 18.2], [8.79, 5.86, 18.2], [6.59, 3.49, 18.67], [8.79, 9.1, 18.67], [6.59, 6.72, 19.13], [4.39, 1.11, 19.13], [8.79, 2.83, 21.0], [6.59, 8.44, 21.0], [8.79, 6.07, 21.46], [6.59, 0.45, 21.46], [4.39, 9.3, 21.93], [6.59, 3.69, 21.93], [6.61, 5.4, 23.83], [8.77, 11.06, 23.7], [6.63, 8.65, 24.23], [8.74, 3.03, 24.28], [6.66, 0.6, 24.87], [4.41, 6.28, 24.71], [0.09, 8.08, 26.89], [6.56, 2.56, 26.58], [4.25, 0.01, 26.8], [6.7, 5.77, 27.14], [4.36, 3.09, 27.45], [6.58, 9.17, 27.13], [4.98, 7.52, 46.09], [7.05, 6.65, 46.56], [3.5, 9.08, 45.52], [2.94, 6.46, 45.72], [5.3, 5.6, 44.91], [0.73, 8.44, 45.72], [6.94, 5.29, 45.32], [8.04, 7.69, 45.5], [3.64, 5.09, 44.94], [2.23, 7.93, 45.11], [6.93, 3.46, 44.87], [8.16, 6.23, 44.43], [3.14, 4.93, 43.24], [2.33, 7.74, 43.27], [6.53, 3.46, 42.98], [8.08, 6.27, 42.69], [3.34, 8.96, 42.4], [2.33, 6.2, 42.33], [4.99, 8.43, 42.51], [0.73, 5.7, 41.97], [6.85, 5.06, 42.31], [7.66, 7.92, 42.28], [0.22, 3.78, 40.87], [5.6, 6.57, 40.87], [2.6, 3.78, 40.87], [3.21, 6.58, 40.87], [7.76, 5.25, 39.46], [6.85, 8.06, 39.46], [0.76, 7.59, 39.43], [5.05, 4.78, 39.44], [2.4, 7.05, 39.39], [3.42, 4.24, 39.39], [8.05, 6.89, 38.89], [6.55, 4.09, 38.9], [2.42, 5.46, 38.52], [3.4, 8.26, 38.52], [7.78, 6.79, 37.12], [6.8, 3.99, 37.12], [2.15, 5.36, 36.75], [3.65, 8.16, 36.75], [7.81, 5.19, 36.25], [6.79, 8.01, 36.26], [0.66, 4.67, 36.21], [5.15, 7.47, 36.21], [2.44, 7.0, 36.19], [3.36, 4.19, 36.18], [4.61, 5.67, 34.77], [1.2, 8.47, 34.77], [7.0, 5.67, 34.77], [7.6, 8.48, 34.78], [3.41, 7.19, 33.27], [2.54, 4.4, 33.3], [5.23, 3.85, 32.91], [0.7, 6.66, 33.35], [6.88, 3.29, 33.23], [7.87, 6.07, 33.31], [3.68, 8.84, 32.71], [2.19, 6.04, 32.75], [6.87, 7.23, 32.44], [7.89, 4.52, 32.35], [3.26, 8.91, 30.92], [2.35, 5.97, 30.95], [6.55, 7.2, 30.67], [7.99, 4.36, 30.53], [3.23, 7.29, 29.99], [2.27, 4.39, 30.06], [4.89, 6.89, 30.29], [0.67, 3.94, 29.76], [6.92, 8.83, 30.4], [7.24, 5.8, 29.88], [5.09, 4.63, 30.4], [3.44, 4.81, 28.84], [4.98, 1.91, 46.09], [7.05, 1.04, 46.56], [3.5, 3.47, 45.52], [2.94, 0.85, 45.72], [5.3, 11.22, 44.91], [0.73, 2.83, 45.72], [6.94, 10.91, 45.32], [8.04, 2.08, 45.5], [3.64, 10.7, 44.94], [2.23, 2.32, 45.11], [6.93, 9.07, 44.87], [8.16, 0.62, 44.43], [3.14, 10.54, 43.24], [2.33, 2.13, 43.27], [6.53, 9.07, 42.98], [8.08, 0.66, 42.69], [3.34, 3.35, 42.4], [2.33, 0.59, 42.33], [4.99, 2.82, 42.51], [0.73, 0.08, 41.97], [6.85, 10.67, 42.31], [7.66, 2.31, 42.28], [0.22, 9.39, 40.87], [5.6, 0.96, 40.87], [2.6, 9.39, 40.87], [3.21, 0.97, 40.87], [7.76, 10.87, 39.46], [6.85, 2.45, 39.46], [0.76, 1.97, 39.43], [5.05, 10.39, 39.44], [2.4, 1.44, 39.39], [3.42, 9.85, 39.39], [8.05, 1.28, 38.89], [6.55, 9.7, 38.9], [2.42, 11.07, 38.52], [3.4, 2.65, 38.52], [7.78, 1.18, 37.12], [6.8, 9.6, 37.12], [2.15, 10.97, 36.75], [3.65, 2.55, 36.75], [7.81, 10.81, 36.25], [6.79, 2.39, 36.26], [0.66, 10.28, 36.21], [5.15, 1.86, 36.21], [2.44, 1.39, 36.19], [3.36, 9.8, 36.18], [4.61, 0.06, 34.77], [1.2, 2.86, 34.77], [7.0, 0.06, 34.77], [7.6, 2.86, 34.78], [3.36, 1.57, 33.4], [2.55, 9.97, 33.46], [5.24, 9.49, 33.11], [0.71, 1.02, 33.58], [6.86, 8.88, 33.23], [7.9, 0.47, 33.37], [3.63, 3.14, 32.73], [2.15, 0.36, 32.93], [7.08, 1.71, 32.42], [7.98, 10.13, 32.47], [3.2, 3.06, 30.91], [2.17, 0.33, 31.18], [6.57, 1.56, 30.74], [8.07, 10.07, 30.7], [3.37, 1.31, 30.34], [2.29, 10.13, 29.96], [4.97, 0.96, 30.81], [0.64, 9.89, 29.71], [6.75, 3.18, 30.19], [7.36, 0.26, 29.93], [5.3, 10.09, 29.72], [3.3, 0.07, 29.02]], "relaxed_positions_A": [[2.2, 1.33, 7.2], [4.4, 6.69, 7.22], [2.2, 4.59, 7.37], [4.39, 9.91, 7.62], [2.2, 7.66, 7.85], [0.0, 1.97, 7.85], [4.4, 3.76, 9.72], [2.2, 9.41, 9.8], [4.39, 6.97, 10.27], [2.2, 1.39, 10.34], [0.0, 10.21, 10.78], [2.2, 4.55, 10.75], [2.2, 6.31, 12.61], [4.39, 0.7, 12.61], [2.2, 9.55, 13.07], [4.39, 3.94, 13.07], [2.2, 1.56, 13.54], [0.0, 7.17, 13.54], [4.39, 8.89, 15.4], [2.2, 3.28, 15.4], [4.39, 0.91, 15.87], [2.2, 6.52, 15.87], [0.0, 4.14, 16.34], [2.2, 9.75, 16.34], [2.2, 0.25, 18.2], [4.39, 5.86, 18.2], [2.2, 3.49, 18.67], [4.39, 9.1, 18.67], [2.2, 6.72, 19.13], [0.0, 1.11, 19.13], [4.39, 2.83, 21.0], [2.2, 8.44, 21.0], [4.39, 6.07, 21.46], [2.2, 0.45, 21.46], [0.0, 9.3, 21.93], [2.2, 3.69, 21.93], [2.18, 5.4, 23.75], [4.36, 11.07, 23.75], [2.18, 8.6, 24.26], [4.41, 3.02, 24.22], [2.08, 0.62, 24.72], [0.01, 6.29, 24.82], [4.46, 7.91, 26.66], [2.14, 2.36, 26.54], [8.63, -0.06, 27.7], [2.27, 5.47, 26.86], [-0.02, 3.03, 27.5], [2.41, 8.3, 27.99], [6.59, 1.33, 7.2], [0.0, 6.69, 7.22], [6.59, 4.59, 7.37], [8.79, 9.91, 7.62], [6.59, 7.66, 7.85], [4.4, 1.97, 7.85], [0.0, 3.76, 9.72], [6.59, 9.41, 9.8], [8.79, 6.97, 10.27], [6.59, 1.39, 10.34], [4.4, 10.21, 10.78], [6.59, 4.55, 10.75], [6.59, 6.31, 12.61], [8.79, 0.7, 12.61], [6.59, 9.55, 13.07], [8.79, 3.94, 13.07], [6.59, 1.56, 13.54], [4.39, 7.17, 13.54], [8.79, 8.89, 15.4], [6.59, 3.28, 15.4], [8.79, 0.91, 15.87], [6.59, 6.52, 15.87], [4.39, 4.14, 16.34], [6.59, 9.75, 16.34], [6.59, 0.25, 18.2], [8.79, 5.86, 18.2], [6.59, 3.49, 18.67], [8.79, 9.1, 18.67], [6.59, 6.72, 19.13], [4.39, 1.11, 19.13], [8.79, 2.83, 21.0], [6.59, 8.44, 21.0], [8.79, 6.07, 21.46], [6.59, 0.45, 21.46], [4.39, 9.3, 21.93], [6.59, 3.69, 21.93], [6.62, 5.4, 23.82], [8.75, 11.03, 23.76], [6.63, 8.64, 24.24], [8.74, 3.01, 24.27], [6.64, 0.62, 24.86], [4.41, 6.26, 24.72], [0.08, 8.02, 26.89], [6.54, 2.52, 26.64], [4.24, -0.05, 26.79], [6.68, 5.71, 27.13], [4.34, 3.02, 27.49], [6.56, 9.11, 27.2], [5.01, 7.52, 46.1], [7.08, 6.66, 46.57], [3.52, 9.08, 45.53], [2.96, 6.46, 45.73], [5.32, 5.61, 44.92], [0.75, 8.45, 45.73], [6.96, 5.3, 45.33], [8.06, 7.69, 45.51], [3.67, 5.09, 44.94], [2.25, 7.93, 45.12], [6.96, 3.46, 44.87], [8.18, 6.24, 44.44], [3.16, 4.93, 43.25], [2.35, 7.75, 43.28], [6.55, 3.46, 42.99], [8.1, 6.27, 42.7], [3.36, 8.97, 42.41], [2.35, 6.2, 42.33], [5.01, 8.43, 42.52], [0.76, 5.7, 41.98], [6.88, 5.06, 42.32], [7.69, 7.92, 42.28], [0.24, 3.78, 40.88], [5.62, 6.58, 40.88], [2.63, 3.78, 40.88], [3.23, 6.58, 40.88], [7.79, 5.26, 39.47], [6.87, 8.06, 39.47], [0.78, 7.59, 39.44], [5.08, 4.78, 39.44], [2.42, 7.06, 39.4], [3.44, 4.24, 39.4], [8.08, 6.9, 38.9], [6.58, 4.09, 38.9], [2.44, 5.46, 38.53], [3.43, 8.26, 38.53], [7.81, 6.79, 37.13], [6.83, 3.99, 37.13], [2.18, 5.36, 36.76], [3.68, 8.16, 36.76], [7.83, 5.2, 36.26], [6.81, 8.01, 36.26], [0.68, 4.67, 36.21], [5.17, 7.48, 36.22], [2.46, 7.0, 36.19], [3.38, 4.19, 36.19], [4.64, 5.68, 34.78], [1.23, 8.48, 34.78], [7.02, 5.68, 34.78], [7.62, 8.48, 34.78], [3.43, 7.2, 33.32], [2.58, 4.4, 33.34], [5.26, 3.85, 32.97], [0.73, 6.65, 33.41], [6.91, 3.28, 33.22], [7.9, 6.06, 33.32], [3.7, 8.84, 32.73], [2.22, 6.04, 32.77], [6.89, 7.21, 32.46], [7.94, 4.51, 32.38], [3.28, 8.9, 30.95], [2.35, 5.98, 30.99], [6.54, 7.2, 30.69], [8.02, 4.37, 30.55], [3.23, 7.29, 29.99], [2.29, 4.4, 30.07], [4.88, 6.86, 30.33], [0.69, 3.94, 29.78], [6.89, 8.85, 30.49], [7.25, 5.81, 29.91], [5.11, 4.61, 30.31], [3.43, 4.84, 28.86], [5.01, 1.91, 46.1], [7.08, 1.04, 46.57], [3.52, 3.47, 45.53], [2.96, 0.85, 45.73], [5.32, 11.22, 44.92], [0.75, 2.83, 45.73], [6.96, 10.91, 45.33], [8.06, 2.08, 45.51], [3.67, 10.7, 44.94], [2.25, 2.32, 45.12], [6.96, 9.07, 44.87], [8.18, 0.62, 44.44], [3.16, 10.55, 43.25], [2.35, 2.13, 43.28], [6.55, 9.08, 42.99], [8.1, 0.66, 42.7], [3.36, 3.35, 42.41], [2.35, 0.59, 42.33], [5.01, 2.82, 42.52], [0.76, 0.09, 41.98], [6.88, 10.67, 42.32], [7.69, 2.31, 42.28], [0.24, 9.39, 40.88], [5.62, 0.97, 40.88], [2.63, 9.39, 40.88], [3.23, 0.97, 40.88], [7.79, 10.87, 39.47], [6.87, 2.45, 39.47], [0.78, 1.98, 39.44], [5.08, 10.39, 39.44], [2.42, 1.44, 39.4], [3.44, 9.86, 39.4], [8.08, 1.29, 38.9], [6.58, 9.7, 38.9], [2.44, 11.07, 38.53], [3.43, 2.65, 38.53], [7.81, 1.18, 37.13], [6.83, 9.6, 37.13], [2.18, 10.97, 36.76], [3.68, 2.55, 36.76], [7.83, 10.81, 36.26], [6.81, 2.4, 36.26], [0.68, 10.28, 36.21], [5.17, 1.86, 36.22], [2.46, 1.39, 36.19], [3.38, 9.81, 36.19], [4.64, 0.06, 34.78], [1.23, 2.86, 34.78], [7.02, 0.06, 34.78], [7.62, 2.87, 34.78], [3.38, 1.58, 33.43], [2.58, 9.98, 33.49], [5.26, 9.48, 33.19], [0.74, 1.01, 33.61], [6.88, 8.87, 33.22], [7.93, 0.46, 33.38], [3.66, 3.15, 32.73], [2.18, 0.36, 32.93], [7.1, 1.69, 32.44], [8.01, 10.12, 32.5], [3.22, 3.07, 30.93], [2.19, 0.33, 31.19], [6.58, 1.56, 30.74], [8.08, 10.07, 30.71], [3.38, 1.31, 30.32], [2.31, 10.09, 29.94], [4.97, 0.98, 30.82], [0.65, 9.87, 29.75], [6.79, 3.19, 30.24], [7.37, 0.25, 29.94], [5.33, 10.13, 29.69], [3.32, 0.05, 29.03]], "largest_force_eV_per_A": 0.052}, "notes_on_the_results": {"warnings": ["In the slab of CaAl₄O₇, the elements' potentials have shifted from the bulk's by amounts that differ by 0.31 eV, and their mean places its edges.", "CaAl₄O₇'s bare levels, and so the dipole, are those of its partly filled plane, and may be far from a real surface's. So may the line-up, where the crystals hardly bond.", "The joined cell has rearranged, moving an atom of Ca in CaAl₄O₇ by 1.7 Å, and another search could end elsewhere."]}, "run_times": ["structure search with the learned potential PET-MAD and D3 (240 atoms): 823 s on 16 vCPUs (AMD EPYC).", "r²SCAN+rVV10 potentials and edges of a bulk crystal in our DFT code, 2 runs (6 to 24 atoms): 4 to 5 s each on 16 vCPUs (AMD EPYC).", "HSE06 band edges of a bulk crystal in our DFT code, 2 runs (6 to 24 atoms): 12 to 20 s each on 16 vCPUs (AMD EPYC, Intel Xeon).", "r²SCAN+rVV10 relaxation of a slab in our DFT code, 3 runs (96 to 240 atoms): 106 to 1,443 s each on 16 vCPUs (Intel Xeon).", "r²SCAN+rVV10 single point of a slab in our DFT code, 3 runs (96 to 240 atoms): 92 to 1,069 s each on 16 vCPUs (Intel Xeon)."]}